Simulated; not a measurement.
{"material": "R-3m RbSmS₂(10-14) on P2₁/c La₂SiO₅(010)", "family": "junctions of semiconductors and insulators", "design": {"substrate": "La2SiO5", "film": "RbSmS2", "fit": 1}, "method": "One abrupt interface between two stoichiometric slabs in vacuum, at 0 K, with the film strained to the substrate. Indices are on the axes of each space group's standard setting. Each crystal was relaxed beforehand in r²SCAN+rVV10 in VASP. The learned potential PET-MAD ranked its faces and endings, and with D3 chose the arrangement, and but for magnetic metals and some other magnets set the film's thinning and inner displacements and each slab's far face, which DFT holds as they are. r²SCAN+rVV10 in our DFT code (PAW, 480 eV, dipole correction) relaxed up to 6 Å on each side of the interface, and the same atoms of each slab alone, for up to three pairs of endings. The values are those of the pair with the highest work of separation less the cost of its two cuts, which is the potential's less what the bare slabs gain in DFT. Band edges are those of the unstrained bulk crystals in HSE06, plus any spin–orbit shift from r²SCAN in VASP, lined up by the atoms' potentials in each slab's middle, and followed to the interface along any field there.", "check_against_measurements": {"summary": "The valence offsets were compared with published measurements on 103 pairs, whatever face was measured, and the conduction offsets on 40, many of them derived from measured gaps. They were 0.91 and 0.93 eV off (root mean square). Half of the valence offsets were within 0.38 eV, but 19 missed by over 1 eV, and the worst by 3.9 eV. Sorted afterwards, those with a face that is said to be made neutral by a partly filled plane, or with a warning of a field, did no better than predicting no change, and those with a gap of over 6 eV were about 1.2 eV off. The work and the dipole are unchecked. About a fifth of the library was added after this comparison: most of its magnets, ordered alloys and semimetals, every crystal of over 24 atoms, and those with Pr, Nd or a noble gas.", "properties": {"valence offset": {"bar": "missed, with a mean error in a change of 0.92 eV, against a bar of 0.35 and 1.76 for predicting no change", "least_change_taken_as_resolved": "0.95 eV"}, "conduction offset": {"bar": "missed, with a mean error in a change of 0.70 eV, against a bar of 0.35 and 1.42 for predicting no change", "least_change_taken_as_resolved": "0.95 eV"}}}, "known_limit": "Where our DFT code holds a lanthanide's 4f shell in the core, it uses pslibrary's PAW files with an added f projector. That projector was set by agreement with VASP, so a repeat in VASP isn't wholly independent.", "warnings": ["The 4f electrons of Sm are held in the core, as for a trivalent atom, by pslibrary's PAW files with an added f projector that was set by agreement with VASP.", "Only those faces of La₂SiO₅ that have small cells were tried, so it may have one of lower energy.", "Nothing tests how far the two crystals would react in time, or whether this interface could be grown. Other faces, endings or oxygen contents can give very different values."], "substrate": {"formula": "La2SiO5", "space_group": "P2_1/c", "lattice_lengths_A": [9.279, 7.502, 7.012], "face": "(010)", "cells_in_the_ending": 1, "outer_planes_before_relaxing": "O, La₂O₂ at 0.8 Å, SiO at 1.3 Å, O at 1.6 Å", "on_the_relaxed_bare_face": "each element's outermost atom lies at a depth of 0.0 Å for O, 0.9 Å for La and 1.2 Å for Si", "hse06_gap_eV": 6.24, "r2scan_rvv10_gap_without_spin_orbit_coupling_eV": 5.07, "spin_orbit_coupling_included": true, "bare_ionisation_energy_eV": 6.88, "bare_electron_affinity_eV": 0.64}, "film": {"formula": "RbSmS2", "space_group": "R-3m", "lattice_lengths_A": [4.138, 4.138, 22.897], "face": "(10-14)", "cells_in_the_ending": 1, "outer_planes_before_relaxing": "RbSmS, S at 0.4 Å", "on_the_relaxed_bare_face": "each element's outermost atom lies at a depth of 0.0 Å for Rb, 0.0 Å for S and 0.4 Å for Sm", "note": "The lattice lengths are the unstrained crystal's, and the bare levels the strained film's.", "hse06_gap_eV": 3.09, "r2scan_rvv10_gap_without_spin_orbit_coupling_eV": 2.55, "spin_orbit_coupling_included": true, "bare_ionisation_energy_eV": 5.19, "bare_electron_affinity_eV": 2.1}, "fit": "5 cells of RbSmS₂(10-14) on 3 of La₂SiO₅(010), with [12-3-1] along [101], in 185.0 Å² and 360 atoms; the film is strained by +1.8% and −2.5% in the plane and +0.4% along its normal", "values": {"valence_offset_eV": 2.02, "conduction_offset_eV": -1.13, "work_of_separation_J_per_m2": 0.73, "shortest_distance_across_A": 2.24, "interface_dipole_eV": 0.33, "alignment": "straddling (type I), with the lower conduction edge in RbSmS₂ and the higher valence edge in RbSmS₂"}, "standard_errors": {}, "definitions": {"valence_offset_eV": "The film's valence edge less the substrate's.", "conduction_offset_eV": "The film's conduction edge less the substrate's.", "work_of_separation_J_per_m2": "The energy to part the interface into two relaxed slabs, with the film still strained.", "shortest_distance_across_A": "The shortest distance between an atom of the substrate and one of the film.", "interface_dipole_eV": "How far joining raises the film's levels against the substrate's, from where a common vacuum level puts them."}, "search": ["the learned potential PET-MAD, with D3's dispersion, relaxed 32 placings, and has a work of separation of 0.79 J/m² for this one", "La₂SiO₅ ends, before relaxing and in one cell of its face, in O, La₂O₂ at 0.8 Å, SiO at 1.3 Å, O at 1.6 Å", "RbSmS₂ ends, before relaxing and in one cell of its face, in RbSmS, S at 0.4 Å", "the potential has no spin, and was given Y in place of Sm"], "other_endings": [], "bonding": "shortest distance across 2.24 Å (Sm–O, the film's atom first); contacts within 1.17 times their covalent radii and 0.7 Å of both atoms' shortest: Sm–O 1.6 per nm² at 2.24–2.28 Å, S–La 3.2 per nm² at 2.91–3.54 Å, Rb–O 3.2 per nm² at 2.94–3.23 Å, Rb–La 1.1 per nm² at 3.37–3.50 Å, Rb–Si 0.5 per nm² at 3.87 Å", "structure": {"cell_A": [[4.05, 8.794, 0.0], [-16.985, 8.794, 0.0], [0.0, 0.0, 50.4]], "symbols": "O La O O La Si O O O O Si La O O La O O La O O La Si O O O O Si La O O La O O La O O La Si O O O O Si La O O La O O La O O La Si O O O O Si La O O La O O La O O La Si O O O O Si La O O La O O La O O La Si O O O O Si La O O La O O La O O La Si O O O O Si La O O La O O La O O La Si O O O O Si La O O La O O La O O La Si O O O O Si La O O La O O La O O La Si O O O O Si La O O La O O La O O La Si O O O O Si La O O La O O La O O La Si O O O O Si La O O La O O La O O La Si O O O O Si La O O La O O La O O La Si O O O O Si La O O La O O La O O La Si O O O O Si La O O La O S Rb Sm S S Rb Sm S S Rb Sm S S Rb Sm S S Rb Sm S S Rb Sm S S Rb Sm S S Rb Sm S S Rb Sm S S Rb Sm S S Rb Sm S S Rb Sm S S Rb Sm S S Rb Sm S S Rb Sm S S Rb Sm S S Rb Sm S S Rb Sm S S Rb Sm S S Rb Sm S S Rb Sm S S Rb Sm S S Rb Sm S S Rb Sm S S Rb Sm S S Rb Sm S S Rb Sm S S Rb Sm S S Rb Sm S S Rb Sm S", "substrate_atoms": 240, "positions_from_the_learned_potential_A": [[-10.25, 12.53, 7.29], [-9.06, 14.27, 8.34], [-3.14, 9.87, 8.08], [-13.0, 7.81, 8.09], [-15.13, 8.63, 8.14], [-10.35, 11.44, 8.45], [-11.22, 15.09, 8.53], [-6.71, 14.22, 8.88], [-9.17, 11.93, 9.51], [-4.68, 11.42, 9.45], [-9.47, 6.11, 9.6], [-4.81, 8.94, 9.77], [-7.18, 9.73, 9.89], [-12.64, 16.5, 10.01], [-6.88, 12.19, 10.29], [-9.12, 5.21, 10.9], [-8.64, 14.05, 10.93], [-10.45, 12.19, 11.65], [-13.08, 7.77, 11.79], [-3.63, 9.79, 11.81], [-8.4, 8.87, 11.84], [-8.85, 15.0, 12.21], [-8.26, 11.36, 12.27], [-5.78, 11.99, 12.53], [-10.1, 14.38, 13.07], [-11.68, 6.22, 13.32], [-7.06, 11.42, 13.37], [-11.58, 8.69, 13.72], [-12.28, 16.59, 13.74], [-6.86, 9.84, 13.78], [-9.48, 5.37, 13.94], [-7.3, 12.38, 14.64], [-10.8, 12.38, 14.68], [-8.93, 14.17, 15.38], [-3.36, 9.84, 15.55], [-12.82, 7.8, 15.59], [-15.08, 8.69, 15.6], [-10.56, 11.42, 15.95], [-11.13, 15.01, 16.01], [-10.65, 5.59, 16.26], [-9.3, 12.0, 16.82], [-4.77, 11.37, 17.07], [-9.38, 6.17, 17.12], [-4.86, 8.9, 17.47], [-7.13, 9.79, 17.49], [-12.54, 16.54, 17.53], [-6.96, 12.22, 17.69], [-9.14, 5.21, 18.4], [-8.6, 14.01, 18.43], [-10.47, 12.22, 19.14], [-13.09, 7.74, 19.3], [-3.62, 9.79, 19.34], [-8.37, 8.9, 19.36], [-8.84, 14.96, 19.71], [-8.27, 11.37, 19.76], [-5.79, 12.0, 20.01], [-10.08, 14.29, 20.59], [-11.71, 6.24, 20.84], [-7.05, 11.42, 20.87], [-11.55, 8.78, 21.31], [-12.29, 16.61, 21.23], [-6.84, 9.86, 21.27], [-9.51, 5.43, 21.38], [-7.28, 12.4, 22.12], [-11.45, 12.45, 23.04], [-8.97, 14.19, 22.88], [-3.3, 9.97, 22.99], [-12.73, 7.77, 23.2], [-15.08, 8.8, 23.22], [-10.49, 11.44, 23.91], [-11.16, 15.15, 23.44], [-10.7, 5.6, 23.88], [-9.09, 12.2, 24.3], [-4.51, 11.17, 24.91], [-9.35, 6.33, 24.5], [-5.01, 8.78, 24.98], [-7.03, 9.98, 24.91], [-12.57, 16.67, 24.92], [-6.62, 12.18, 24.96], [-8.77, 5.4, 25.67], [-0.28, 3.74, 7.29], [0.92, 5.48, 8.34], [-10.16, 9.87, 8.08], [1.03, 7.81, 8.09], [-1.1, 8.63, 8.14], [-0.38, 2.65, 8.45], [-1.25, 6.3, 8.53], [-13.72, 14.22, 8.88], [0.81, 3.13, 9.51], [-11.69, 11.42, 9.45], [-12.43, 14.9, 9.6], [-11.83, 8.94, 9.77], [-14.19, 9.73, 9.89], [-2.66, 7.7, 10.01], [-13.89, 12.19, 10.29], [-12.08, 14.01, 10.9], [1.33, 5.25, 10.93], [-0.47, 3.4, 11.65], [0.95, 7.77, 11.79], [-10.64, 9.79, 11.81], [-15.41, 8.87, 11.84], [1.12, 6.2, 12.21], [-15.27, 11.36, 12.27], [-12.79, 11.99, 12.53], [-0.13, 5.59, 13.07], [2.35, 6.22, 13.32], [-14.07, 11.42, 13.37], [2.44, 8.69, 13.72], [-2.3, 7.8, 13.74], [-13.87, 9.84, 13.78], [-12.44, 14.17, 13.94], [-14.31, 12.38, 14.64], [-0.83, 3.58, 14.68], [1.04, 5.37, 15.38], [-10.37, 9.84, 15.55], [1.2, 7.8, 15.59], [-1.06, 8.69, 15.6], [-0.59, 2.63, 15.95], [-1.16, 6.22, 16.01], [-13.61, 14.38, 16.26], [0.67, 3.2, 16.82], [-11.78, 11.37, 17.07], [-12.34, 14.96, 17.12], [-11.87, 8.9, 17.47], [-14.14, 9.79, 17.49], [-2.57, 7.74, 17.53], [-13.98, 12.22, 17.69], [-12.11, 14.01, 18.4], [1.37, 5.21, 18.43], [-0.5, 3.42, 19.14], [0.94, 7.74, 19.3], [-10.63, 9.79, 19.34], [-15.38, 8.9, 19.36], [1.13, 6.17, 19.71], [-15.28, 11.37, 19.76], [-12.8, 12.0, 20.01], [-0.13, 5.56, 20.57], [2.33, 6.23, 20.82], [-14.07, 11.42, 20.87], [2.46, 8.73, 21.26], [-2.29, 7.79, 21.28], [-13.87, 9.87, 21.3], [-12.47, 14.24, 21.44], [-14.3, 12.41, 22.11], [-0.94, 3.67, 22.45], [0.94, 5.38, 22.85], [-10.28, 10.08, 23.0], [1.17, 7.8, 23.13], [-1.14, 8.71, 23.29], [-0.47, 2.67, 23.65], [-1.25, 6.21, 23.72], [-13.69, 14.55, 23.68], [0.92, 3.28, 24.27], [-11.35, 10.95, 25.22], [-12.4, 15.12, 24.52], [-11.92, 8.62, 25.18], [-13.88, 9.92, 24.85], [-2.86, 7.84, 24.86], [-13.51, 12.13, 24.63], [-12.21, 14.06, 25.72], [-3.24, 12.53, 7.29], [-6.09, 5.48, 8.34], [-0.18, 1.08, 8.08], [-5.99, 7.81, 8.09], [-8.11, 8.63, 8.14], [-3.34, 11.44, 8.45], [-8.26, 6.3, 8.53], [-3.75, 5.42, 8.88], [-2.16, 11.93, 9.51], [-1.72, 2.62, 9.45], [-2.46, 6.11, 9.6], [2.2, 8.94, 9.77], [-0.17, 9.73, 9.89], [-9.67, 7.7, 10.01], [-3.92, 3.39, 10.29], [-2.1, 5.21, 10.9], [-5.68, 5.25, 10.93], [-3.44, 12.19, 11.65], [-6.06, 7.77, 11.79], [-0.67, 1.0, 11.81], [-1.39, 8.87, 11.84], [-5.89, 6.2, 12.21], [-1.24, 11.36, 12.27], [-2.82, 3.19, 12.53], [-7.14, 5.59, 13.07], [-4.66, 6.22, 13.32], [-4.1, 2.63, 13.37], [-4.57, 8.69, 13.72], [-9.31, 7.8, 13.74], [0.15, 9.84, 13.78], [-2.47, 5.37, 13.94], [-4.34, 3.58, 14.64], [-3.79, 12.38, 14.68], [-5.97, 5.37, 15.38], [-0.39, 1.05, 15.55], [-5.81, 7.8, 15.59], [-8.07, 8.69, 15.6], [-3.55, 11.42, 15.95], [-8.17, 6.22, 16.01], [-3.64, 5.59, 16.26], [-2.29, 12.0, 16.82], [-1.8, 2.58, 17.07], [-2.37, 6.17, 17.12], [2.15, 8.9, 17.47], [-0.12, 9.79, 17.49], [-9.58, 7.74, 17.53], [-4.0, 3.42, 17.69], [-2.13, 5.21, 18.4], [-5.64, 5.21, 18.43], [-3.46, 12.22, 19.14], [-6.07, 7.74, 19.3], [-0.66, 0.99, 19.34], [-1.36, 8.9, 19.36], [-5.88, 6.17, 19.71], [-1.26, 11.37, 19.76], [-2.83, 3.2, 20.01], [-7.15, 5.55, 20.54], [-4.69, 6.21, 20.82], [-4.08, 2.59, 20.87], [-4.54, 8.73, 21.27], [-9.37, 7.86, 21.21], [0.15, 9.82, 21.28], [-2.49, 5.4, 21.43], [-4.29, 3.53, 22.15], [-4.07, 12.5, 22.55], [-6.1, 5.41, 22.81], [-0.33, 1.14, 23.04], [-5.84, 7.83, 23.11], [-8.15, 8.87, 23.15], [-3.48, 11.46, 23.66], [-8.25, 6.39, 23.28], [-3.77, 5.68, 23.55], [-6.15, 3.33, 24.21], [-1.59, 2.44, 24.81], [-2.65, 6.27, 24.58], [2.17, 8.8, 24.94], [0.06, 9.83, 24.97], [-9.68, 7.88, 24.77], [-3.85, 3.3, 24.73], [-2.89, 5.3, 25.85], [-3.83, 12.5, 43.07], [-10.06, 9.84, 43.11], [-9.99, 5.38, 42.64], [-12.11, 7.26, 42.63], [-10.0, 5.46, 40.02], [-3.77, 11.66, 39.89], [-7.91, 7.33, 39.89], [-10.03, 9.13, 39.65], [-7.9, 7.21, 37.13], [-5.9, 13.48, 36.9], [-10.03, 9.08, 36.9], [-7.95, 10.96, 36.67], [-10.04, 9.06, 34.08], [-7.88, 6.55, 33.85], [-3.75, 10.94, 33.85], [-5.88, 12.82, 33.62], [-3.75, 10.89, 31.08], [-9.97, 8.3, 30.92], [-5.87, 12.66, 30.87], [-8.0, 14.55, 30.81], [-6.08, 12.59, 28.04], [-3.51, 10.27, 27.79], [-8.0, 5.72, 27.7], [-10.2, 7.55, 27.8], [-8.03, 12.5, 43.07], [-14.27, 9.84, 43.11], [-10.15, 14.17, 42.64], [-12.27, 16.06, 42.63], [-10.15, 14.26, 40.02], [-7.98, 11.66, 39.89], [-12.12, 7.33, 39.89], [-14.23, 9.13, 39.65], [-12.11, 7.21, 37.13], [-10.11, 13.48, 36.9], [-14.24, 9.08, 36.9], [-12.16, 10.96, 36.67], [-14.25, 9.06, 34.08], [-12.09, 6.55, 33.85], [-7.96, 10.94, 33.85], [-10.09, 12.82, 33.62], [-7.98, 10.88, 31.11], [-14.25, 8.37, 30.8], [-10.12, 12.73, 30.91], [-12.21, 14.57, 30.61], [-10.07, 12.75, 28.2], [-8.21, 10.04, 27.59], [-8.07, 14.57, 28.24], [-13.98, 7.54, 27.42], [-12.24, 12.5, 43.07], [-1.49, 1.05, 43.11], [-14.36, 14.17, 42.64], [0.51, 7.26, 42.63], [-14.36, 14.26, 40.02], [-12.19, 11.66, 39.89], [-12.27, 16.13, 39.89], [2.59, 9.13, 39.65], [-12.27, 16.0, 37.13], [-14.32, 13.48, 36.9], [2.59, 9.08, 36.9], [0.62, 2.17, 36.67], [2.58, 9.06, 34.08], [-12.25, 15.34, 33.85], [-12.17, 10.94, 33.85], [-14.29, 12.82, 33.62], [-12.18, 10.9, 31.14], [2.66, 8.39, 30.81], [-14.28, 12.73, 30.87], [0.62, 5.77, 30.74], [-14.3, 12.75, 28.02], [-12.14, 10.36, 28.06], [-12.13, 14.59, 27.83], [2.56, 7.58, 27.6], [0.54, 3.71, 43.07], [-1.65, 9.84, 43.11], [-1.58, 5.38, 42.64], [-3.7, 7.26, 42.63], [-1.58, 5.46, 40.02], [0.59, 2.87, 39.89], [0.5, 7.33, 39.89], [-1.61, 9.13, 39.65], [0.51, 7.21, 37.13], [-1.54, 4.69, 36.9], [-1.62, 9.08, 36.9], [-3.59, 2.17, 36.67], [-1.63, 9.06, 34.08], [0.53, 6.55, 33.85], [0.61, 2.15, 33.85], [-1.52, 4.03, 33.62], [0.64, 2.11, 31.11], [-1.6, 8.31, 30.96], [-1.51, 3.9, 30.9], [-3.64, 5.76, 30.67], [-1.42, 3.85, 28.23], [-16.18, 10.24, 27.07], [0.52, 5.78, 28.14], [-1.43, 7.56, 27.88], [-3.67, 3.71, 43.07], [-5.86, 9.84, 43.11], [-5.79, 5.38, 42.64], [-7.9, 7.26, 42.63], [-5.79, 5.46, 40.02], [-3.62, 2.87, 39.89], [-3.7, 7.33, 39.89], [-5.82, 9.13, 39.65], [-3.7, 7.21, 37.13], [-5.75, 4.69, 36.9], [-5.82, 9.08, 36.9], [-3.74, 10.96, 36.67], [-5.83, 9.06, 34.08], [-3.68, 6.55, 33.85], [-3.6, 2.15, 33.85], [-5.72, 4.03, 33.62], [-3.62, 2.11, 31.13], [-5.83, 8.33, 30.73], [-5.72, 3.97, 30.81], [-7.89, 5.71, 30.5], [-5.64, 3.98, 27.98], [0.45, 10.15, 27.99], [-3.45, 5.77, 27.93], [-5.78, 7.5, 27.45]], "relaxed_positions_A": [[-10.25, 12.53, 7.29], [-9.06, 14.27, 8.34], [-3.14, 9.87, 8.08], [-13.0, 7.81, 8.09], [-15.13, 8.63, 8.14], [-10.35, 11.44, 8.45], [-11.22, 15.09, 8.53], [-6.71, 14.22, 8.88], [-9.17, 11.93, 9.51], [-4.68, 11.42, 9.45], [-9.47, 6.11, 9.6], [-4.81, 8.94, 9.77], [-7.18, 9.73, 9.89], [-12.64, 16.5, 10.01], [-6.88, 12.19, 10.29], [-9.12, 5.21, 10.9], [-8.64, 14.05, 10.93], [-10.45, 12.19, 11.65], [-13.08, 7.77, 11.79], [-3.63, 9.79, 11.81], [-8.4, 8.87, 11.84], [-8.85, 15.0, 12.21], [-8.26, 11.36, 12.27], [-5.78, 11.99, 12.53], [-10.1, 14.38, 13.07], [-11.68, 6.22, 13.32], [-7.06, 11.42, 13.37], [-11.58, 8.69, 13.72], [-12.28, 16.59, 13.74], [-6.86, 9.84, 13.78], [-9.48, 5.37, 13.94], [-7.3, 12.38, 14.64], [-10.8, 12.38, 14.68], [-8.93, 14.17, 15.38], [-3.36, 9.84, 15.55], [-12.82, 7.8, 15.59], [-15.08, 8.69, 15.6], [-10.56, 11.42, 15.95], [-11.13, 15.01, 16.01], [-10.65, 5.59, 16.26], [-9.3, 12.0, 16.82], [-4.77, 11.37, 17.07], [-9.38, 6.17, 17.12], [-4.86, 8.9, 17.47], [-7.13, 9.79, 17.49], [-12.54, 16.54, 17.53], [-6.96, 12.22, 17.69], [-9.14, 5.21, 18.4], [-8.6, 14.01, 18.43], [-10.47, 12.22, 19.14], [-13.09, 7.74, 19.3], [-3.62, 9.79, 19.34], [-8.37, 8.9, 19.36], [-8.84, 14.96, 19.71], [-8.27, 11.37, 19.76], [-5.79, 12.0, 20.01], [-10.08, 14.28, 20.59], [-11.71, 6.25, 20.85], [-7.05, 11.42, 20.87], [-11.55, 8.77, 21.32], [-12.29, 16.62, 21.22], [-6.84, 9.86, 21.28], [-9.52, 5.42, 21.39], [-7.28, 12.4, 22.13], [-11.41, 12.48, 23.0], [-8.99, 14.19, 22.88], [-3.29, 9.98, 23.0], [-12.75, 7.78, 23.22], [-15.08, 8.79, 23.22], [-10.48, 11.45, 23.89], [-11.17, 15.15, 23.45], [-10.73, 5.62, 23.87], [-9.09, 12.21, 24.31], [-4.5, 11.18, 24.91], [-9.38, 6.33, 24.51], [-4.98, 8.82, 24.98], [-7.01, 9.98, 24.89], [-12.59, 16.66, 24.94], [-6.62, 12.19, 24.94], [-8.86, 5.37, 25.68], [-0.28, 3.74, 7.29], [0.92, 5.48, 8.34], [-10.16, 9.87, 8.08], [1.03, 7.81, 8.09], [-1.1, 8.63, 8.14], [-0.38, 2.65, 8.45], [-1.25, 6.3, 8.53], [-13.72, 14.22, 8.88], [0.81, 3.13, 9.51], [-11.69, 11.42, 9.45], [-12.43, 14.9, 9.6], [-11.83, 8.94, 9.77], [-14.19, 9.73, 9.89], [-2.66, 7.7, 10.01], [-13.89, 12.19, 10.29], [-12.08, 14.01, 10.9], [1.33, 5.25, 10.93], [-0.47, 3.4, 11.65], [0.95, 7.77, 11.79], [-10.64, 9.79, 11.81], [-15.41, 8.87, 11.84], [1.12, 6.2, 12.21], [-15.27, 11.36, 12.27], [-12.79, 11.99, 12.53], [-0.13, 5.59, 13.07], [2.35, 6.22, 13.32], [-14.07, 11.42, 13.37], [2.44, 8.69, 13.72], [-2.3, 7.8, 13.74], [-13.87, 9.84, 13.78], [-12.44, 14.17, 13.94], [-14.31, 12.38, 14.64], [-0.83, 3.58, 14.68], [1.04, 5.37, 15.38], [-10.37, 9.84, 15.55], [1.2, 7.8, 15.59], [-1.06, 8.69, 15.6], [-0.59, 2.63, 15.95], [-1.16, 6.22, 16.01], [-13.61, 14.38, 16.26], [0.67, 3.2, 16.82], [-11.78, 11.37, 17.07], [-12.34, 14.96, 17.12], [-11.87, 8.9, 17.47], [-14.14, 9.79, 17.49], [-2.57, 7.74, 17.53], [-13.98, 12.22, 17.69], [-12.11, 14.01, 18.4], [1.37, 5.21, 18.43], [-0.5, 3.42, 19.14], [0.94, 7.74, 19.3], [-10.63, 9.79, 19.34], [-15.38, 8.9, 19.36], [1.13, 6.17, 19.71], [-15.28, 11.37, 19.76], [-12.8, 12.0, 20.01], [-0.13, 5.56, 20.56], [2.33, 6.23, 20.83], [-14.07, 11.42, 20.87], [2.46, 8.73, 21.26], [-2.3, 7.8, 21.27], [-13.87, 9.86, 21.31], [-12.47, 14.22, 21.44], [-14.29, 12.4, 22.13], [-0.93, 3.67, 22.42], [0.95, 5.38, 22.84], [-10.27, 10.09, 22.98], [1.18, 7.81, 23.16], [-1.13, 8.7, 23.29], [-0.46, 2.69, 23.63], [-1.24, 6.21, 23.72], [-13.7, 14.55, 23.67], [0.91, 3.32, 24.27], [-11.36, 10.96, 25.19], [-12.41, 15.11, 24.52], [-11.93, 8.64, 25.19], [-13.9, 9.92, 24.85], [-2.84, 7.84, 24.89], [-13.52, 12.13, 24.64], [-12.23, 14.04, 25.71], [-3.24, 12.53, 7.29], [-6.09, 5.48, 8.34], [-0.18, 1.08, 8.08], [-5.99, 7.81, 8.09], [-8.11, 8.63, 8.14], [-3.34, 11.44, 8.45], [-8.26, 6.3, 8.53], [-3.75, 5.42, 8.88], [-2.16, 11.93, 9.51], [-1.72, 2.62, 9.45], [-2.46, 6.11, 9.6], [2.2, 8.94, 9.77], [-0.17, 9.73, 9.89], [-9.67, 7.7, 10.01], [-3.92, 3.39, 10.29], [-2.1, 5.21, 10.9], [-5.68, 5.25, 10.93], [-3.44, 12.19, 11.65], [-6.06, 7.77, 11.79], [-0.67, 1.0, 11.81], [-1.39, 8.87, 11.84], [-5.89, 6.2, 12.21], [-1.24, 11.36, 12.27], [-2.82, 3.19, 12.53], [-7.14, 5.59, 13.07], [-4.66, 6.22, 13.32], [-4.1, 2.63, 13.37], [-4.57, 8.69, 13.72], [-9.31, 7.8, 13.74], [0.15, 9.84, 13.78], [-2.47, 5.37, 13.94], [-4.34, 3.58, 14.64], [-3.79, 12.38, 14.68], [-5.97, 5.37, 15.38], [-0.39, 1.05, 15.55], [-5.81, 7.8, 15.59], [-8.07, 8.69, 15.6], [-3.55, 11.42, 15.95], [-8.17, 6.22, 16.01], [-3.64, 5.59, 16.26], [-2.29, 12.0, 16.82], [-1.8, 2.58, 17.07], [-2.37, 6.17, 17.12], [2.15, 8.9, 17.47], [-0.12, 9.79, 17.49], [-9.58, 7.74, 17.53], [-4.0, 3.42, 17.69], [-2.13, 5.21, 18.4], [-5.64, 5.21, 18.43], [-3.46, 12.22, 19.14], [-6.07, 7.74, 19.3], [-0.66, 0.99, 19.34], [-1.36, 8.9, 19.36], [-5.88, 6.17, 19.71], [-1.26, 11.37, 19.76], [-2.83, 3.2, 20.01], [-7.15, 5.54, 20.55], [-4.69, 6.22, 20.83], [-4.08, 2.59, 20.87], [-4.54, 8.72, 21.27], [-9.37, 7.86, 21.21], [0.15, 9.82, 21.3], [-2.49, 5.39, 21.44], [-4.28, 3.54, 22.16], [-4.07, 12.5, 22.53], [-6.1, 5.41, 22.8], [-0.31, 1.15, 23.04], [-5.84, 7.83, 23.13], [-8.15, 8.86, 23.16], [-3.48, 11.48, 23.65], [-8.26, 6.39, 23.31], [-3.77, 5.68, 23.55], [-6.16, 3.37, 24.21], [-1.6, 2.45, 24.79], [-2.63, 6.27, 24.59], [2.17, 8.84, 24.95], [0.06, 9.85, 24.96], [-9.69, 7.89, 24.8], [-3.85, 3.3, 24.73], [-2.85, 5.28, 25.85], [-3.85, 12.38, 43.24], [-10.08, 9.72, 43.28], [-10.01, 5.26, 42.81], [-12.13, 7.15, 42.8], [-10.02, 5.35, 40.19], [-3.79, 11.55, 40.06], [-7.93, 7.22, 40.06], [-10.05, 9.02, 39.82], [-7.92, 7.09, 37.3], [-5.92, 13.37, 37.07], [-10.05, 8.97, 37.07], [-7.97, 10.85, 36.84], [-10.06, 8.95, 34.25], [-7.9, 6.43, 34.02], [-3.77, 10.83, 34.02], [-5.9, 12.7, 33.79], [-3.77, 10.77, 31.17], [-9.99, 8.25, 31.03], [-5.89, 12.59, 30.97], [-8.02, 14.53, 30.92], [-6.09, 12.52, 28.07], [-3.55, 10.24, 27.85], [-8.0, 5.69, 27.73], [-10.18, 7.58, 27.86], [-8.05, 12.38, 43.24], [-14.29, 9.72, 43.28], [-10.17, 14.06, 42.81], [-12.29, 15.94, 42.8], [-10.17, 14.14, 40.19], [-8.0, 11.55, 40.06], [-12.14, 7.22, 40.06], [-14.25, 9.02, 39.82], [-12.13, 7.09, 37.3], [-10.13, 13.37, 37.07], [-14.26, 8.97, 37.07], [-12.18, 10.85, 36.84], [-14.27, 8.95, 34.25], [-12.11, 6.43, 34.02], [-7.98, 10.83, 34.02], [-10.11, 12.7, 33.79], [-8.0, 10.78, 31.2], [-14.27, 8.31, 30.9], [-10.14, 12.65, 31.01], [-12.23, 14.55, 30.74], [-10.1, 12.71, 28.25], [-8.22, 10.03, 27.57], [-8.06, 14.54, 28.28], [-13.97, 7.56, 27.4], [-12.26, 12.38, 43.24], [-1.51, 0.93, 43.28], [-14.38, 14.06, 42.81], [0.49, 7.15, 42.8], [-14.38, 14.14, 40.19], [-12.21, 11.55, 40.06], [-12.29, 16.01, 40.06], [2.57, 9.02, 39.82], [-12.29, 15.88, 37.3], [-14.34, 13.37, 37.07], [2.57, 8.97, 37.07], [0.6, 2.05, 36.84], [2.56, 8.95, 34.25], [-12.27, 15.22, 34.02], [-12.19, 10.83, 34.02], [-14.31, 12.7, 33.79], [-12.2, 10.78, 31.23], [2.63, 8.33, 30.91], [-14.3, 12.66, 30.96], [0.6, 5.74, 30.85], [-14.3, 12.7, 28.04], [-12.15, 10.32, 28.11], [-12.15, 14.62, 27.87], [2.55, 7.62, 27.64], [0.52, 3.59, 43.24], [-1.67, 9.72, 43.28], [-1.6, 5.26, 42.81], [-3.72, 7.15, 42.8], [-1.6, 5.35, 40.19], [0.57, 2.75, 40.06], [0.48, 7.22, 40.06], [-1.63, 9.02, 39.82], [0.49, 7.09, 37.3], [-1.56, 4.57, 37.07], [-1.64, 8.97, 37.07], [-3.61, 2.05, 36.84], [-1.65, 8.95, 34.25], [0.51, 6.43, 34.02], [0.59, 2.03, 34.02], [-1.54, 3.91, 33.79], [0.62, 2.0, 31.21], [-1.62, 8.25, 31.09], [-1.54, 3.83, 31.0], [-3.65, 5.73, 30.81], [-1.44, 3.8, 28.27], [-16.16, 10.22, 27.05], [0.5, 5.76, 28.18], [-1.46, 7.6, 27.98], [-3.69, 3.59, 43.24], [-5.87, 9.72, 43.28], [-5.81, 5.26, 42.81], [-7.92, 7.15, 42.8], [-5.81, 5.35, 40.19], [-3.64, 2.75, 40.06], [-3.72, 7.22, 40.06], [-5.84, 9.02, 39.82], [-3.72, 7.09, 37.3], [-5.77, 4.57, 37.07], [-5.84, 8.97, 37.07], [-3.76, 10.85, 36.84], [-5.85, 8.95, 34.25], [-3.7, 6.43, 34.02], [-3.62, 2.03, 34.02], [-5.74, 3.91, 33.79], [-3.65, 2.0, 31.22], [-5.86, 8.26, 30.82], [-5.74, 3.9, 30.91], [-7.91, 5.69, 30.62], [-5.67, 3.93, 28.03], [0.43, 10.14, 28.04], [-3.49, 5.78, 27.98], [-5.78, 7.53, 27.46]], "largest_force_eV_per_A": 0.076}, "run_times": ["structure search with the learned potential PET-MAD and D3 (360 atoms): 981 s on 16 vCPUs (AMD EPYC).", "r²SCAN+rVV10 potentials and edges of a bulk crystal in our DFT code, 2 runs (4 to 32 atoms): 11 to 19 s each on 16 vCPUs (AMD EPYC, Intel Xeon).", "HSE06 band edges of a bulk crystal in our DFT code (32 atoms): 12 s on 60 vCPUs (AMD EPYC).", "HSE06 band edges of a bulk crystal in our DFT code (4 atoms): 29 s on 16 vCPUs (AMD EPYC).", "r²SCAN+rVV10 relaxation of a slab in our DFT code (360 atoms): 1,829 s on 60 vCPUs (Intel Xeon).", "r²SCAN+rVV10 single point of a slab in our DFT code (360 atoms): 365 s on 60 vCPUs (Intel Xeon).", "r²SCAN+rVV10 relaxation of a slab in our DFT code, 2 runs (120 to 240 atoms): 175 to 470 s each on 16 vCPUs (Intel Xeon).", "r²SCAN+rVV10 single point of a slab in our DFT code, 2 runs (120 to 240 atoms): 57 to 201 s each on 16 vCPUs (Intel Xeon)."]}